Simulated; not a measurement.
{"property": "ideal shear strength", "host": "ZnGa2O4", "host_structure": "spinel", "load": "shear on (1 1 1) along [1 1 -2]", "series": ["Ideal strengths of spinel ZnGa2O4", "The ideal strength of spinel crystals in shear on (1 1 1) along [1 1 -2]"], "definition": "The crystal's (1 1 1) planes, whose normal is z, are sheared evenly towards [1 1 -2], which is x, with its atoms and the other five stresses relaxed. The ideal strength is the first peak of the true stress against the engineering strain, along a path that keeps the cell's periodicity and the symmetry that the load leaves. It is an upper bound for a crystal with no defects, and real ones usually fail far below it.", "method": "r²SCAN, PBEsol and RPBE each relaxed the crystal and followed its own path, in VASP 6.6.1 (a patched build), in a cell of 14 atoms with 128 k-points and Gaussian smearing of 0.07 eV. All values are from plane waves to 600 eV and the PAW datasets Zn_GW, Ga_h and O_GW_new. Stresses were corrected for the basis's Pulay stress. An optimiser of ours relaxed whatever the load's symmetry leaves free, until what was left should change the stress by about 1% or 0.02 GPa, though a point, even the peak, can be some 6% high where the crystal is about to give way. The highest point was then nudged, within that symmetry, and relaxed again more tightly. A fall of under 2% or 0.03 GPa isn't counted as a peak. The peak is the highest calculated point, so its strain can be off by half a step, and its stress can be about 2% low. HSE06 is a single point at r²SCAN's peak, on 27 k-points. Its stress is the slope of its energy along that path, with r²SCAN's change to the finer mesh added, so it only estimates its own peak. The runs had no spin. r²SCAN's path was tested near its highest stress, and further back if it was unstable there. The test took the phonons by finite displacements (Phonopy), at the 2 wavevectors of a supercell of 28 atoms with 30 k-points, and long waves in every direction from the elastic constants under that stress. It misses instabilities at other wavevectors, and any that has healed by that strain. Wavevectors are in the conventional cell's reciprocal vectors. A long wave's stiffness isn't given where a phonon at Γ is imaginary. Gaps are those on the k-mesh. There is no spin–orbit coupling, zero-point motion or temperature.", "known_errors": "On the cases calculated so far, the main method missed its check against published measurements, most of them taken from abstracts or at second hand: a crystal's lowest limit in shear differed from the stress at an indenter's first pop-in by 38% (1.9 GPa) at the median of 22 crystals, and was the higher in 12, and the order was right in 83% of the pairs whose measurements differ by over 30%. In a sample of cases, a finer k-mesh with less smearing moved most peaks by under 1%, but several metals' by up to 7%. Where a curve pauses, the mesh can also decide whether that pause counts as the first peak, and so change the value severalfold. Single points in a second code, our DFT code, on the same structures gave most peak stresses within 2%, and all over 1 GPa within 6%. Where PBEsol's peak was estimated in the same way as HSE06's, as a test, it missed that functional's own by 1% at the median, but by over 10% in a few cases.", "doubts": ["Some of these results are doubtful; see the notes after them."], "peak_stress_GPa": {"r2SCAN": 13.9, "PBEsol": 12.9, "RPBE": 10.1, "HSE06": 13.7}, "agreement": "The methods span 3.8 GPa, or 30% of their mean size.", "strain_at_the_peak_percent": {"r2SCAN": 52.5, "PBEsol": 56.0, "RPBE": 31.5}, "how_the_path_ends": {"r2SCAN, PBEsol and RPBE": "The stress passes through a smooth peak."}, "earlier_instability": "In r²SCAN the path becomes unstable at about 29.3% strain and 11.6 GPa, which is 84% of its highest stress, by a soft phonon at Γ. Beyond that the crystal would leave this path. It may fail there, or turn into a less symmetric form that carries more, which wasn't followed.", "peak_stress_over_modulus_under_this_load_r2SCAN": 0.211, "unstrained_crystal": {"space_group": "Fd-3m (227)", "conventional_cell_to_which_the_indices_refer": {"r2SCAN": {"a_ang": 8.342}, "PBEsol": {"a_ang": 8.348}, "RPBE": {"a_ang": 8.535}}, "modulus_under_this_load_from_the_elastic_constants_r2SCAN_GPa": 66, "the_same_from_a_parabola_through_the_path's_first_three_points_r2SCAN_GPa": 66, "structure_r2SCAN": {"cell_ang": [[-1.703, 2.949, 4.816], [-1.703, -2.949, 4.816], [3.406, 0.0, 4.816]], "atoms_ang": ["Zn 0.000 0.000 0.000", "Zn 0.000 0.000 3.612", "Ga 0.000 0.000 9.031", "Ga -1.703 0.000 6.622", "Ga 0.851 1.475 6.622", "Ga 0.851 -1.475 6.622", "O 0.000 0.000 5.585", "O 1.546 0.000 7.771", "O -0.773 -1.339 7.771", "O -0.773 1.339 7.771", "O -1.546 0.000 10.290", "O 0.000 0.000 12.476", "O 0.773 1.339 10.290", "O 0.773 -1.339 10.290"]}}, "path_r2SCAN": {"columns": ["strain_percent", "stress_GPa", "energy_meV_per_atom", "volume_change_percent", "strain_along_z_percent", "the_Zn–O_bond_that_stretches_most_ang", "gap_eV"], "rows": ["0.0 | 0.0 | 0.0 | 0.0 | 0.0 | 1.973 | 3.18", "1.4 | 0.92 | 0.4 | 0.0 | 0.0 | 1.973 | 3.16", "3.5 | 2.25 | 2.6 | 0.0 | 0.0 | 1.975 | 3.15", "7.0 | 4.26 | 10.1 | 0.0 | 0.0 | 1.979 | 3.13", "10.5 | 6.06 | 22.1 | -0.1 | 0.1 | 1.986 | 3.02", "14.0 | 7.65 | 38.0 | -0.3 | 0.0 | 1.996 | 2.9", "17.5 | 8.96 | 57.6 | -0.6 | 0.0 | 2.01 | 2.81", "21.0 | 10.0 | 79.9 | -0.8 | -0.1 | 2.029 | 2.74", "24.5 | 10.9 | 104.6 | -1.1 | -0.1 | 2.052 | 2.72", "28.0 | 11.5 | 130.8 | -1.4 | -0.1 | 2.082 | 2.73", "31.5 | 11.9 | 157.6 | -1.7 | 0.1 | 2.118 | 2.73", "35.0 | 12.1 | 184.8 | -1.8 | 0.3 | 2.158 | 2.76", "38.5 | 12.5 | 212.0 | -1.7 | 0.6 | 2.205 | 2.72", "42.0 | 12.8 | 238.9 | -1.2 | 1.1 | 2.261 | 2.58", "45.5 | 13.2 | 266.1 | -0.6 | 1.6 | 2.324 | 2.43", "49.0 | 13.6 | 293.8 | 0.4 | 2.2 | 2.393 | 2.28", "52.5 | 13.9 | 321.8 | 1.4 | 2.9 | 2.473 | 2.13", "56.0 | 13.9 | 350.1 | 2.7 | 3.8 | 2.558 | 1.97", "59.5 | 13.1 | 378.6 | 4.1 | 4.9 | 2.663 | 1.79"]}, "tests_of_stability_r2SCAN": {"columns": ["strain_percent", "lowest_phonon", "stiffness_of_the_softest_long_wave_GPa"], "rows": ["21.0 | 2.13 THz at q = (0.5, 0.5, -0.5) | 29.2", "28.0 | 1.19 THz at Γ | 14.0", "31.5 | 1.58i THz at Γ | –", "49.0 | 6.01i THz at Γ | –"]}, "path_PBEsol_strain_percent_and_stress_GPa": "0.0 0.0; 1.4 0.88; 3.5 2.13; 7.0 4.08; 10.5 5.85; 14.0 7.36; 17.5 8.62; 21.0 9.64; 24.5 10.4; 28.0 10.9; 31.5 11.2; 35.0 11.3; 38.5 11.5; 42.0 11.8; 45.5 12.1; 49.0 12.5; 52.5 12.8; 56.0 12.9; 57.8 12.8; 59.5 12.4", "path_RPBE_strain_percent_and_stress_GPa": "0.0 0.0; 1.4 0.77; 3.5 1.88; 7.0 3.61; 10.5 5.16; 14.0 6.54; 17.5 7.71; 21.0 8.65; 24.5 9.37; 28.0 9.86; 31.5 10.1; 35.0 10.0; 38.5 9.86", "at_the_highest_stress_r2SCAN": {"space_group": "C2/m (12)", "stresses_xx_yy_zz_yz_xz_xy_GPa_tension_positive": [-0.03, -0.01, -0.01, 0.0, 13.9, 0.0], "bonds_in_the_cell_with_their_lengths_unstrained_and_here_ang": ["2 Zn–O: 1.97 to 2.47", "2 Zn–O: 1.97 to 2.43", "4 Ga–O: 1.99 to 2.33", "4 Ga–O: 1.99 to 2.29", "4 Ga–O: 1.99 to 2.07", "4 Ga–O: 1.99 to 2.05", "4 Zn–O: 1.97 to 1.93", "4 Ga–O: 1.99 to 1.90", "2 Ga–O: 1.99 to 1.80", "2 Ga–O: 1.99 to 1.79"], "new_neighbours_ang": ["4 Zn–O: 2.21"], "structure": {"cell_ang": [[0.89, 3.021, 4.957], [0.89, -3.021, 4.957], [5.805, 0.0, 4.957]], "atoms_ang": ["Zn 0.183 0.000 -0.235", "Zn 1.714 0.000 3.953", "Ga 4.741 0.000 9.294", "Ga 1.838 0.000 6.816", "Ga 4.296 1.511 6.816", "Ga 4.296 -1.511 6.816", "O 3.333 0.000 5.821", "O 5.445 0.000 7.645", "O 3.087 -1.271 8.261", "O 3.087 1.271 8.261", "O 4.037 0.000 10.943", "O 6.149 0.000 12.767", "O 6.395 1.271 10.328", "O 6.395 -1.271 10.328"]}}, "gaps_there_on_HSE06's_mesh_eV": {"HSE06": 3.26, "r2SCAN": 2.13}, "notes_on_the_results": {"doubts": ["The functionals peak at very different strains, so they may not fail in the same way."]}, "run_times": ["r²SCAN relaxation of the crystal, in VASP (14 atoms): 299 s on 32 vCPUs (AMD EPYC).", "r²SCAN relaxations along the path, in VASP, 4 runs (14 atoms): 428 to 1,388 s each on 32 vCPUs (AMD EPYC, Intel Xeon).", "HSE06 single point at the peak, in VASP (14 atoms): 3,464 s on 32 vCPUs (AMD EPYC).", "r²SCAN single point at the peak, in VASP (14 atoms): 60 s on 32 vCPUs (Intel Xeon).", "r²SCAN phonons and stiffness of the unstrained crystal, in VASP (14 atoms): 2,085 s on 32 vCPUs (AMD EPYC).", "r²SCAN phonons and stiffness of the strained crystal, in VASP, 4 runs (28 atoms): 8,369 to 11,020 s each on 32 vCPUs (AMD EPYC).", "PBEsol relaxation of the crystal, in VASP (14 atoms): 38 s on 32 vCPUs (AMD EPYC).", "PBEsol relaxations along the path, in VASP, 2 runs (14 atoms): 195 to 1,239 s each on 32 vCPUs (AMD EPYC).", "RPBE relaxation of the crystal, in VASP (14 atoms): 52 s on 32 vCPUs (AMD EPYC).", "RPBE relaxations along the path, in VASP (14 atoms): 725 s on 32 vCPUs (AMD EPYC)."]}